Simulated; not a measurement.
{"formula": "SnPO4", "space_group": "P2_1/c", "property": "band gap", "method": {"name": "HSE06, without phonons or spin–orbit coupling, but for the values that name the coupling", "program": "dft", "known_error": "In our tests on crystals other than halides to which it gave 4 to 6 eV, HSE06 missed 14 measured band gaps by 0.4 eV on average, nearly always too narrow, and 28 edges of absorption by as much, either way."}, "notes": ["HSE06's band edges were sought on its k-mesh, at points where the ground state's bands lie at or near their edges, and where its own levels pointed to a narrower gap. So a place that symmetry doesn't fix is usually taken from those bands, and is only rough.", "The change that spin–orbit coupling makes to the gap is from HSE06 made self-consistent with it.", "Coordinates of k are in the reciprocal axes of the conventional cell."], "caution": "The crystal's structure or ground state is in some doubt; see the notes after the results.", "values": {"band_gap_eV": 4.78, "gap_type": "indirect", "valence_top_at": "zone-boundary point k = (0.5, 0, 0)", "conduction_bottom_at": "near k = (0.05, 0, 0.4)", "least_direct_gap_eV": 4.89, "least_direct_gap_at": "near k = (0.05, 0, 0.4)", "band_gap_with_spin_orbit_eV": 4.77, "least_direct_gap_with_spin_orbit_eV": 4.88}, "structure": {"cell": {"a": 4.882, "b": 15.014, "c": 9.921, "beta": 117.6}, "sites": [["Sn", "4e", 0.0931, 0.099, 0.4213], ["Sn", "4e", 0.1766, 0.1415, 0.9481], ["P", "4e", 0.1795, 0.7395, 0.8922], ["P", "4e", 0.4607, 0.524, 0.7048], ["O", "4e", 0.0254, 0.6786, 0.4212], ["O", "4e", 0.068, 0.7327, 0.719], ["O", "4e", 0.1168, 0.6539, 0.955], ["O", "4e", 0.1252, 0.5423, 0.6727], ["O", "4e", 0.3258, 0.0055, 0.624], ["O", "4e", 0.4226, 0.1071, 0.84], ["O", "4e", 0.4663, 0.2517, 0.5355], ["O", "4e", 0.4719, 0.0613, 0.1219]], "relaxed_in": "r²SCAN", "starting_structure": "a guess, made by putting other elements into another crystal's structure, and relaxing or resizing it with learned potentials"}, "ground_state": {"method": "r²SCAN", "program": "dft", "energy_above_hull_meV_per_atom": 0, "band_gap_eV": 4.02, "band_gap_with_spin_orbit_eV": 4.0, "magnetic_order": "none"}, "notes_on_the_results": {"notes": ["The remaining notes are on the crystal's structure and ground state.", "Learned potentials relaxed some other structures of this formula and put them higher, and DFT didn't calculate them, so one may still be lower."]}, "run_times": {"this_property": ["HSE06 single point with band energies, 2 runs (48 atoms): 26 s (6 k-points, bands at 2 k-points) and 37 s (8 k-points, bands at 5 k-points) on 16 vCPUs (AMD EPYC).", "HSE06+SOC single point with band energies (48 atoms, 6 k-points, bands at 2 k-points): 2.1 min on 32 vCPUs (AMD EPYC).", "Together these used 86 vCPU-minutes."]}}